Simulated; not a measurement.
{"material": "P-3m1 AgScSe₂(10-10) on Fm-3m Na₂Se(110)", "family": "junctions of semiconductors and insulators", "design": {"substrate": "Na2Se", "film": "AgScSe2", "fit": 1}, "method": "One abrupt interface between two stoichiometric slabs in vacuum, at 0 K, with the film strained to the substrate. Indices are on the axes of each space group's standard setting. Each crystal was relaxed beforehand in r²SCAN+rVV10 in VASP. The learned potential PET-MAD ranked its faces and endings, and with D3 chose the arrangement, and but for magnetic metals and some other magnets set the film's thinning and inner displacements and each slab's far face, which DFT holds as they are. r²SCAN+rVV10 in our DFT code (PAW, 480 eV, dipole correction) relaxed up to 6 Å on each side of the interface, and the same atoms of each slab alone, for up to three pairs of endings. The values are those of the pair with the highest work of separation less the cost of its two cuts, which is the potential's less what the bare slabs gain in DFT. Band edges are those of the unstrained bulk crystals in HSE06, plus any spin–orbit shift from r²SCAN in VASP, lined up by the atoms' potentials in each slab's middle, and followed to the interface along any field there.", "check_against_measurements": {"summary": "The valence offsets were compared with published measurements on 103 pairs, whatever face was measured, and the conduction offsets on 40, many of them derived from measured gaps. They were 0.91 and 0.93 eV off (root mean square). Half of the valence offsets were within 0.38 eV, but 19 missed by over 1 eV, and the worst by 3.9 eV. Sorted afterwards, those with a face that is said to be made neutral by a partly filled plane, or with a warning of a field, did no better than predicting no change, and those with a gap of over 6 eV were about 1.2 eV off. The work and the dipole are unchecked. About a fifth of the library was added after this comparison: most of its magnets, ordered alloys and semimetals, every crystal of over 24 atoms, and those with Pr, Nd or a noble gas.", "properties": {"valence offset": {"bar": "missed, with a mean error in a change of 0.92 eV, against a bar of 0.35 and 1.76 for predicting no change", "least_change_taken_as_resolved": "0.95 eV"}, "conduction offset": {"bar": "missed, with a mean error in a change of 0.70 eV, against a bar of 0.35 and 1.42 for predicting no change", "least_change_taken_as_resolved": "0.95 eV"}}}, "known_limit": "Our DFT code often warns that a k-mesh, which is shifted off Γ, lacks the crystal's symmetry. For 107 bulk crystals with that warning, the HSE06 gaps were within 0.1 eV of VASP's. Its effect on the slabs is untested.", "warnings": ["Nothing tests how far the two crystals would react in time, or whether this interface could be grown. Other faces, endings or oxygen contents can give very different values."], "substrate": {"formula": "Na2Se", "space_group": "Fm-3m", "lattice_lengths_A": [6.736, 6.736, 6.736], "face": "(110)", "cells_in_the_ending": 1, "outer_planes_before_relaxing": "Na₂Se, Na₂Se at 2.4 Å", "on_the_relaxed_bare_face": "each element's outermost atom lies at a depth of 0.0 Å for Se and 0.0 Å for Na", "hse06_gap_eV": 2.95, "r2scan_rvv10_gap_without_spin_orbit_coupling_eV": 2.66, "spin_orbit_coupling_included": true, "bare_ionisation_energy_eV": 5.27, "bare_electron_affinity_eV": 2.33}, "film": {"formula": "AgScSe2", "space_group": "P-3m1", "lattice_lengths_A": [3.885, 3.885, 6.591], "face": "(10-10)", "cells_in_the_ending": 1, "outer_planes_before_relaxing": "Se, AgSc at 1.1 Å, Se at 2.2 Å", "on_the_relaxed_bare_face": "each element's outermost atom lies at a depth of 0.0 Å for Se, 1.2 Å for Sc and 1.2 Å for Ag", "note": "The lattice lengths are the unstrained crystal's, and the bare levels the strained film's.", "hse06_gap_eV": 1.35, "r2scan_rvv10_gap_without_spin_orbit_coupling_eV": 0.91, "spin_orbit_coupling_included": true, "bare_ionisation_energy_eV": 5.75, "bare_electron_affinity_eV": 4.4}, "fit": "5 cells of AgScSe₂(10-10) on 4 of Na₂Se(110), with [0001] along [001], in 128.3 Å² and 236 atoms; the film is strained by +2.2% and −1.9% in the plane and +0.0% along its normal", "values": {"valence_offset_eV": 1.27, "conduction_offset_eV": -0.33, "work_of_separation_J_per_m2": 0.78, "shortest_distance_across_A": 2.72, "interface_dipole_eV": 1.75, "alignment": "straddling (type I), with the lower conduction edge in AgScSe₂ and the higher valence edge in AgScSe₂"}, "standard_errors": {}, "definitions": {"valence_offset_eV": "The film's valence edge less the substrate's.", "conduction_offset_eV": "The film's conduction edge less the substrate's.", "work_of_separation_J_per_m2": "The energy to part the interface into two relaxed slabs, with the film still strained.", "shortest_distance_across_A": "The shortest distance between an atom of the substrate and one of the film.", "interface_dipole_eV": "How far joining raises the film's levels against the substrate's, from where a common vacuum level puts them."}, "search": ["the learned potential PET-MAD, with D3's dispersion, relaxed 32 placings, and has a work of separation of 0.90 J/m² for this one", "Na₂Se ends, before relaxing and in one cell of its face, in Na₂Se, Na₂Se at 2.4 Å", "AgScSe₂ ends, before relaxing and in one cell of its face, in Se, AgSc at 1.1 Å, Se at 2.2 Å"], "other_endings": [], "bonding": "shortest distance across 2.72 Å (Se–Na, the film's atom first); contacts within 1.17 times their covalent radii and 0.7 Å of both atoms' shortest: Se–Na 7.8 per nm² at 2.72–3.03 Å, Sc–Se 3.1 per nm² at 2.77–2.96 Å, Ag–Na 2.3 per nm² at 3.11–3.29 Å, Sc–Na 2.3 per nm² at 3.29–3.39 Å", "structure": {"cell_A": [[0.0, 6.736, 0.0], [-19.051, 0.0, 0.0], [0.0, 0.0, 53.76]], "symbols": "Na Na Se Na Na Se Na Na Se Na Na Se Na Na Se Na Na Se Na Na Se Na Na Se Na Na Se Na Na Se Na Na Se Na Na Se Na Na Se Na Na Se Na Na Se Na Na Se Na Na Se Na Na Se Na Na Se Na Na Se Na Na Se Na Na Se Na Na Se Na Na Se Na Na Se Na Na Se Na Na Se Na Na Se Na Na Se Na Na Se Na Na Se Na Na Se Se Ag Sc Se Se Ag Sc Se Se Ag Sc Se Se Ag Sc Se Se Ag Sc Se Se Ag Sc Se Se Ag Sc Se Se Ag Sc Se Se Ag Sc Se Se Ag Sc Se Se Ag Sc Se Se Ag Sc Se Se Ag Sc Se Se Ag Sc Se Se Ag Sc Se Se Ag Sc Se Se Ag Sc Se Se Ag Sc Se Se Ag Sc Se Se Ag Sc Se Se Ag Sc Se Se Ag Sc Se Se Ag Sc Se Se Ag Sc Se Se Ag Sc Se Se Ag Sc Se Se Ag Sc Se Se Ag Sc Se Se Ag Sc Se Se Ag Sc Se Se Ag Sc Se Se Ag Sc Se Se Ag Sc Se Se Ag Sc Se Se Ag Sc Se", "substrate_atoms": 96, "positions_from_the_learned_potential_A": [[-14.28, 4.9, 6.54], [-14.28, 1.82, 6.53], [-11.9, 3.36, 6.54], [-11.91, 1.7, 8.87], [-11.91, 5.04, 8.86], [-14.29, 0.0, 8.78], [-14.29, 5.05, 11.23], [-14.29, 1.68, 11.23], [-11.91, 3.37, 11.23], [-11.91, 1.68, 13.61], [-11.91, 5.05, 13.61], [-14.29, 0.0, 13.61], [-14.29, 5.05, 15.99], [-14.29, 1.68, 15.99], [-11.91, 3.37, 15.99], [-11.91, 1.68, 18.37], [-11.91, 5.05, 18.37], [-14.29, 0.0, 18.37], [-14.32, 5.03, 20.74], [-14.33, 1.75, 20.62], [-11.94, 3.37, 20.68], [-12.12, 1.35, 22.62], [-12.0, 4.8, 23.3], [-14.43, 6.53, 23.18], [-9.52, 4.9, 6.54], [-9.52, 1.82, 6.53], [-7.14, 3.36, 6.54], [-7.14, 1.7, 8.87], [-7.15, 5.04, 8.86], [-9.53, 0.0, 8.78], [-9.53, 5.05, 11.23], [-9.53, 1.68, 11.23], [-7.14, 3.37, 11.23], [-7.14, 1.68, 13.61], [-7.14, 5.05, 13.61], [-9.53, 0.0, 13.61], [-9.53, 5.05, 15.99], [-9.53, 1.68, 15.99], [-7.14, 3.37, 15.99], [-7.14, 1.68, 18.37], [-7.14, 5.05, 18.37], [-9.53, 0.0, 18.37], [-9.57, 5.05, 20.83], [-9.55, 1.72, 20.78], [-7.15, 3.39, 20.79], [-7.17, 1.52, 22.97], [-7.17, 4.83, 23.42], [-9.79, 6.65, 23.27], [-4.76, 4.9, 6.54], [-4.76, 1.82, 6.53], [-2.38, 3.36, 6.54], [-2.38, 1.7, 8.87], [-2.38, 5.04, 8.86], [-4.76, 0.0, 8.78], [-4.76, 5.05, 11.23], [-4.76, 1.68, 11.23], [-2.38, 3.37, 11.23], [-2.38, 1.68, 13.61], [-2.38, 5.05, 13.61], [-4.76, 0.0, 13.61], [-4.76, 5.05, 15.99], [-4.76, 1.68, 15.99], [-2.38, 3.37, 15.99], [-2.38, 1.68, 18.37], [-2.38, 5.05, 18.37], [-4.76, 0.0, 18.37], [-4.74, 5.05, 20.83], [-4.76, 1.72, 20.79], [-2.36, 3.37, 20.68], [-2.21, 1.35, 22.62], [-2.3, 4.81, 23.29], [-4.52, 6.64, 23.27], [-19.05, 4.9, 6.54], [-19.05, 1.82, 6.53], [-16.66, 3.36, 6.54], [-16.67, 1.7, 8.87], [-16.67, 5.04, 8.86], [-0.0, 0.0, 8.78], [0.0, 5.05, 11.23], [0.0, 1.68, 11.23], [-16.67, 3.37, 11.23], [-16.67, 1.68, 13.61], [-16.67, 5.05, 13.61], [0.0, 0.0, 13.61], [0.0, 5.05, 15.99], [0.0, 1.68, 15.99], [-16.67, 3.37, 15.99], [-16.67, 1.68, 18.37], [-16.67, 5.05, 18.37], [0.0, 0.0, 18.37], [-19.04, 5.03, 20.73], [-19.02, 1.75, 20.63], [-16.68, 3.37, 20.66], [-16.68, 1.35, 22.63], [-16.68, 4.79, 23.28], [-18.94, 6.54, 23.17], [-9.1, 5.78, 47.23], [-7.2, 4.11, 45.96], [-7.19, 0.4, 46.04], [-9.1, 2.19, 45.14], [-7.19, 5.9, 43.74], [-9.1, 4.05, 42.81], [-9.1, 0.8, 42.75], [-7.19, 2.37, 41.63], [-9.1, 5.98, 40.52], [-7.19, 4.17, 39.39], [-7.19, 0.8, 39.39], [-9.1, 2.37, 38.27], [-7.19, 5.98, 37.16], [-9.1, 4.17, 36.03], [-9.1, 0.8, 36.03], [-11.0, 2.37, 34.9], [-9.1, 5.98, 33.79], [-7.19, 4.17, 32.67], [-7.19, 0.8, 32.67], [-9.1, 2.37, 31.54], [-7.19, 5.98, 30.43], [-9.24, 4.27, 29.36], [-9.12, 0.83, 29.38], [-10.98, 2.38, 28.24], [-9.01, 6.33, 27.01], [-7.18, 4.41, 26.52], [-7.19, 1.43, 26.26], [-8.96, 2.94, 24.95], [-12.91, 5.78, 47.23], [-11.01, 4.11, 45.96], [-11.0, 0.4, 46.04], [-12.91, 2.19, 45.14], [-11.0, 5.9, 43.74], [-12.91, 4.05, 42.81], [-12.91, 0.8, 42.75], [-11.0, 2.37, 41.63], [-12.91, 5.98, 40.52], [-11.0, 4.17, 39.39], [-11.0, 0.8, 39.39], [-12.91, 2.37, 38.27], [-11.0, 5.98, 37.16], [-12.91, 4.17, 36.03], [-12.91, 0.8, 36.03], [-14.81, 2.37, 34.9], [-12.91, 5.98, 33.79], [-11.0, 4.17, 32.67], [-11.0, 0.8, 32.67], [-12.91, 2.37, 31.54], [-11.0, 5.98, 30.43], [-12.98, 4.22, 29.22], [-12.91, 0.83, 29.28], [-14.8, 2.33, 28.18], [-12.78, 6.21, 26.86], [-10.93, 4.32, 26.34], [-10.76, 1.13, 25.71], [-12.79, 2.69, 24.93], [-16.72, 5.78, 47.23], [-14.82, 4.11, 45.96], [-14.81, 0.4, 46.04], [-16.72, 2.19, 45.14], [-14.81, 5.9, 43.74], [-16.72, 4.05, 42.81], [-16.72, 0.8, 42.75], [-14.81, 2.37, 41.63], [-16.72, 5.98, 40.52], [-14.81, 4.17, 39.39], [-14.81, 0.8, 39.39], [-16.72, 2.37, 38.27], [-14.81, 5.98, 37.16], [-16.72, 4.17, 36.03], [-16.72, 0.8, 36.03], [-18.62, 2.37, 34.9], [-16.72, 5.98, 33.79], [-14.81, 4.17, 32.67], [-14.81, 0.8, 32.67], [-16.72, 2.37, 31.54], [-14.81, 5.98, 30.43], [-16.72, 4.21, 29.17], [-16.72, 0.82, 29.26], [-18.63, 2.33, 28.17], [-16.71, 6.15, 26.84], [-14.73, 4.32, 26.21], [-14.71, 0.99, 25.64], [-16.71, 2.65, 25.0], [-1.48, 5.78, 47.23], [-18.63, 4.11, 45.96], [-18.62, 0.4, 46.04], [-1.48, 2.19, 45.14], [-18.62, 5.9, 43.74], [-1.48, 4.05, 42.81], [-1.48, 0.8, 42.75], [-18.62, 2.37, 41.63], [-1.48, 5.98, 40.52], [-18.62, 4.17, 39.39], [-18.62, 0.8, 39.39], [-1.48, 2.37, 38.27], [-18.62, 5.98, 37.16], [-1.48, 4.17, 36.03], [-1.48, 0.8, 36.03], [-3.38, 2.37, 34.9], [-1.48, 5.98, 33.79], [-18.62, 4.17, 32.67], [-18.62, 0.8, 32.67], [-1.48, 2.37, 31.54], [-18.62, 5.98, 30.43], [-1.42, 4.21, 29.23], [-1.47, 0.83, 29.27], [-3.4, 2.37, 28.23], [-1.59, 6.2, 26.86], [-18.7, 4.32, 26.2], [-18.7, 0.98, 25.64], [-1.58, 2.68, 24.93], [-5.29, 5.78, 47.23], [-3.39, 4.11, 45.96], [-3.38, 0.4, 46.04], [-5.29, 2.19, 45.14], [-3.38, 5.9, 43.74], [-5.29, 4.05, 42.81], [-5.29, 0.8, 42.75], [-3.38, 2.37, 41.63], [-5.29, 5.98, 40.52], [-3.38, 4.17, 39.39], [-3.38, 0.8, 39.39], [-5.29, 2.37, 38.27], [-3.38, 5.98, 37.16], [-5.29, 4.17, 36.03], [-5.29, 0.8, 36.03], [-7.19, 2.37, 34.9], [-5.29, 5.98, 33.79], [-3.38, 4.17, 32.67], [-3.38, 0.8, 32.67], [-5.29, 2.37, 31.54], [-3.38, 5.98, 30.43], [-5.14, 4.26, 29.34], [-5.26, 0.84, 29.38], [-7.19, 2.58, 28.53], [-5.37, 6.33, 27.01], [-3.46, 4.32, 26.33], [-3.61, 1.11, 25.69], [-5.41, 2.92, 24.94]], "relaxed_positions_A": [[-14.28, 4.9, 6.54], [-14.28, 1.82, 6.53], [-11.9, 3.36, 6.54], [-11.91, 1.7, 8.87], [-11.91, 5.04, 8.86], [-14.29, 0.0, 8.78], [-14.29, 5.05, 11.23], [-14.29, 1.68, 11.23], [-11.91, 3.37, 11.23], [-11.91, 1.68, 13.61], [-11.91, 5.05, 13.61], [-14.29, 0.0, 13.61], [-14.29, 5.05, 15.99], [-14.29, 1.68, 15.99], [-11.91, 3.37, 15.99], [-11.91, 1.68, 18.37], [-11.91, 5.05, 18.37], [-14.29, 0.0, 18.37], [-14.31, 5.03, 20.76], [-14.33, 1.73, 20.65], [-11.95, 3.37, 20.68], [-12.1, 1.36, 22.66], [-12.01, 4.81, 23.31], [-14.42, 6.54, 23.19], [-9.52, 4.9, 6.54], [-9.52, 1.82, 6.53], [-7.14, 3.36, 6.54], [-7.14, 1.7, 8.87], [-7.15, 5.04, 8.86], [-9.53, 0.0, 8.78], [-9.53, 5.05, 11.23], [-9.53, 1.68, 11.23], [-7.14, 3.37, 11.23], [-7.14, 1.68, 13.61], [-7.14, 5.05, 13.61], [-9.53, 0.0, 13.61], [-9.53, 5.05, 15.99], [-9.53, 1.68, 15.99], [-7.14, 3.37, 15.99], [-7.14, 1.68, 18.37], [-7.14, 5.05, 18.37], [-9.53, 0.0, 18.37], [-9.57, 5.04, 20.85], [-9.55, 1.71, 20.79], [-7.15, 3.38, 20.78], [-7.17, 1.52, 22.99], [-7.17, 4.83, 23.45], [-9.78, 6.64, 23.27], [-4.76, 4.9, 6.54], [-4.76, 1.82, 6.53], [-2.38, 3.36, 6.54], [-2.38, 1.7, 8.87], [-2.38, 5.04, 8.86], [-4.76, 0.0, 8.78], [-4.76, 5.05, 11.23], [-4.76, 1.68, 11.23], [-2.38, 3.37, 11.23], [-2.38, 1.68, 13.61], [-2.38, 5.05, 13.61], [-4.76, 0.0, 13.61], [-4.76, 5.05, 15.99], [-4.76, 1.68, 15.99], [-2.38, 3.37, 15.99], [-2.38, 1.68, 18.37], [-2.38, 5.05, 18.37], [-4.76, 0.0, 18.37], [-4.74, 5.04, 20.85], [-4.76, 1.71, 20.8], [-2.36, 3.37, 20.68], [-2.21, 1.36, 22.66], [-2.3, 4.81, 23.31], [-4.53, 6.63, 23.27], [-19.05, 4.9, 6.54], [-19.05, 1.82, 6.53], [-16.66, 3.36, 6.54], [-16.67, 1.7, 8.87], [-16.67, 5.04, 8.86], [-0.0, 0.0, 8.78], [0.0, 5.05, 11.23], [0.0, 1.68, 11.23], [-16.67, 3.37, 11.23], [-16.67, 1.68, 13.61], [-16.67, 5.05, 13.61], [0.0, 0.0, 13.61], [0.0, 5.05, 15.99], [0.0, 1.68, 15.99], [-16.67, 3.37, 15.99], [-16.67, 1.68, 18.37], [-16.67, 5.05, 18.37], [0.0, 0.0, 18.37], [-19.04, 5.03, 20.76], [-19.03, 1.73, 20.65], [-16.68, 3.36, 20.67], [-16.68, 1.35, 22.65], [-16.68, 4.8, 23.3], [-18.95, 6.54, 23.19], [-9.09, 5.79, 47.23], [-7.19, 4.11, 45.96], [-7.19, 0.4, 46.04], [-9.09, 2.2, 45.14], [-7.19, 5.9, 43.74], [-9.09, 4.05, 42.81], [-9.09, 0.8, 42.75], [-7.19, 2.37, 41.63], [-9.09, 5.98, 40.52], [-7.19, 4.17, 39.39], [-7.19, 0.81, 39.39], [-9.09, 2.37, 38.27], [-7.19, 5.98, 37.16], [-9.09, 4.17, 36.03], [-9.09, 0.81, 36.03], [-11.0, 2.37, 34.9], [-9.09, 5.98, 33.79], [-7.19, 4.17, 32.67], [-7.19, 0.81, 32.67], [-9.09, 2.37, 31.54], [-7.19, 5.98, 30.43], [-9.23, 4.28, 29.32], [-9.12, 0.84, 29.39], [-10.98, 2.4, 28.26], [-9.01, 6.33, 27.03], [-7.18, 4.42, 26.53], [-7.19, 1.41, 26.28], [-8.96, 2.93, 24.99], [-12.9, 5.79, 47.23], [-11.0, 4.11, 45.96], [-11.0, 0.4, 46.04], [-12.9, 2.2, 45.14], [-11.0, 5.9, 43.74], [-12.9, 4.05, 42.81], [-12.9, 0.8, 42.75], [-11.0, 2.37, 41.63], [-12.9, 5.98, 40.52], [-11.0, 4.17, 39.39], [-11.0, 0.81, 39.39], [-12.9, 2.37, 38.27], [-11.0, 5.98, 37.16], [-12.9, 4.17, 36.03], [-12.9, 0.81, 36.03], [-14.81, 2.37, 34.9], [-12.9, 5.98, 33.79], [-11.0, 4.17, 32.67], [-11.0, 0.81, 32.67], [-12.9, 2.37, 31.54], [-11.0, 5.98, 30.43], [-12.98, 4.23, 29.18], [-12.91, 0.83, 29.29], [-14.8, 2.33, 28.19], [-12.78, 6.21, 26.88], [-10.89, 4.36, 26.35], [-10.77, 1.15, 25.76], [-12.79, 2.71, 24.98], [-16.71, 5.79, 47.23], [-14.81, 4.11, 45.96], [-14.81, 0.4, 46.04], [-16.71, 2.2, 45.14], [-14.81, 5.9, 43.74], [-16.71, 4.05, 42.81], [-16.71, 0.8, 42.75], [-14.81, 2.37, 41.63], [-16.71, 5.98, 40.52], [-14.81, 4.17, 39.39], [-14.81, 0.81, 39.39], [-16.71, 2.37, 38.27], [-14.81, 5.98, 37.16], [-16.71, 4.17, 36.03], [-16.71, 0.81, 36.03], [-18.62, 2.37, 34.9], [-16.71, 5.98, 33.79], [-14.81, 4.17, 32.67], [-14.81, 0.81, 32.67], [-16.71, 2.37, 31.54], [-14.81, 5.98, 30.43], [-16.72, 4.23, 29.14], [-16.71, 0.81, 29.27], [-18.63, 2.33, 28.19], [-16.71, 6.15, 26.86], [-14.72, 4.34, 26.25], [-14.7, 1.0, 25.67], [-16.71, 2.65, 25.04], [-1.47, 5.79, 47.23], [-18.62, 4.11, 45.96], [-18.62, 0.4, 46.04], [-1.47, 2.2, 45.14], [-18.62, 5.9, 43.74], [-1.47, 4.05, 42.81], [-1.47, 0.8, 42.75], [-18.62, 2.37, 41.63], [-1.47, 5.98, 40.52], [-18.62, 4.17, 39.39], [-18.62, 0.81, 39.39], [-1.47, 2.37, 38.27], [-18.62, 5.98, 37.16], [-1.47, 4.17, 36.03], [-1.47, 0.81, 36.03], [-3.38, 2.37, 34.9], [-1.47, 5.98, 33.79], [-18.62, 4.17, 32.67], [-18.62, 0.81, 32.67], [-1.47, 2.37, 31.54], [-18.62, 5.98, 30.43], [-1.4, 4.22, 29.19], [-1.47, 0.83, 29.28], [-3.39, 2.39, 28.25], [-1.59, 6.2, 26.88], [-18.69, 4.34, 26.25], [-18.7, 0.99, 25.67], [-1.57, 2.7, 24.98], [-5.28, 5.79, 47.23], [-3.38, 4.11, 45.96], [-3.38, 0.4, 46.04], [-5.28, 2.2, 45.14], [-3.38, 5.9, 43.74], [-5.28, 4.05, 42.81], [-5.28, 0.8, 42.75], [-3.38, 2.37, 41.63], [-5.28, 5.98, 40.52], [-3.38, 4.17, 39.39], [-3.38, 0.81, 39.39], [-5.28, 2.37, 38.27], [-3.38, 5.98, 37.16], [-5.28, 4.17, 36.03], [-5.28, 0.81, 36.03], [-7.19, 2.37, 34.9], [-5.28, 5.98, 33.79], [-3.38, 4.17, 32.67], [-3.38, 0.81, 32.67], [-5.28, 2.37, 31.54], [-3.38, 5.98, 30.43], [-5.14, 4.28, 29.31], [-5.25, 0.84, 29.39], [-7.19, 2.56, 28.53], [-5.36, 6.33, 27.02], [-3.48, 4.36, 26.34], [-3.59, 1.13, 25.74], [-5.4, 2.92, 24.98]], "largest_force_eV_per_A": 0.04}, "run_times": ["structure search with the learned potential PET-MAD and D3 (236 atoms): 326 s on 16 vCPUs (AMD EPYC).", "r²SCAN+rVV10 potentials and edges of a bulk crystal in our DFT code, 2 runs (3 to 4 atoms): 3 to 4 s each on 16 vCPUs (AMD EPYC).", "HSE06 band edges of a bulk crystal in our DFT code, 2 runs (3 to 4 atoms): 5 to 14 s each on 16 vCPUs (AMD EPYC).", "r²SCAN+rVV10 relaxation of a slab in our DFT code (236 atoms): 455 s on 60 vCPUs (AMD EPYC).", "r²SCAN+rVV10 single point of a slab in our DFT code (236 atoms): 358 s on 60 vCPUs (Intel Xeon).", "r²SCAN+rVV10 relaxation of a slab in our DFT code, 2 runs (96 to 140 atoms): 197 to 507 s each on 16 vCPUs (AMD EPYC, Intel Xeon).", "r²SCAN+rVV10 single point of a slab in our DFT code, 2 runs (96 to 140 atoms): 75 to 224 s each on 16 vCPUs (AMD EPYC)."]}